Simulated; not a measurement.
{"formula": "Ta4Nb4Au", "space_group": "I4/mmm", "property": "orbital make-up of the electronic states", "method": {"name": "r²SCAN, with Löwdin's projections of the states", "program": "our DFT code", "known_error": "In our tests on 61 crystals, our DFT code and VASP agreed within 0.05 eV on a centre and 1 point on a share nine times in ten, but another choice of orbitals often changes a share by 10 to 60% of itself, and typically moves a centre by 0.1 eV, or by 0.3 for an early metal's d and 0.7 for a metal's p."}, "notes": ["Our DFT code projects the states on free atoms' orbitals, made orthogonal by Löwdin's method, and our own script averages over energy, so counts and shares are approximate.", "A shell's centre is the mean energy of the middle 80% of its filled states, over all its element's atoms, and its marks are the means around their 10% and 90% points. Its count includes its share of the bonds, so a formally empty shell has one too.", "Energies are from the Fermi level, and states are counted down to −12 eV, or −17 for Ta 5d and Nb 4d. A shell may have gaps between its marks, so its centre is a mean and needn't be a level. Weight in a distant band can pull a mark far out, and the centre too.", "Densities of states are of both spins, and are converged to about 5%, except beside narrow peaks and in dips. Those at the Fermi level are averaged over about 0.1 eV, so beside a steep edge they take in its tail.", "The rest of the states lies in shells that aren't named, such as most elements' outer s, or in no orbital, as between the atoms. Most metals' empty p shells aren't projected on, so their neighbours' counts and shares take in part of that weight.", "These states are calculated without spin–orbit coupling, which would split Au 5d and Ta 5d."], "structure": {"cell": {"a": 9.701, "c": 3.421}, "sites": [["Ta", "8h", 0.3319, 0.3319, 0], ["Nb", "8i", 0.3315, 0, 0], ["Au", "2a", 0, 0, 0]], "relaxed_in": "r²SCAN", "starting_structure": "a guess, made by putting other elements into another crystal's structure, and relaxing or resizing it with learned potentials"}, "values": {"filled_shells": {"Ta 5d": {"electrons_per_atom": 3.9, "centre_eV": -1.98, "lower_mark_eV": -4.5, "upper_mark_eV": -0.5}, "Nb 4d": {"electrons_per_atom": 4.3, "centre_eV": -1.8, "lower_mark_eV": -3.6, "upper_mark_eV": -0.5}, "Au 5d": {"electrons_per_atom": 9.4, "centre_eV": -5.81, "lower_mark_eV": -6.3, "upper_mark_eV": -3.8}}, "states_at_the_fermi_level_per_eV_per_atom": 0.78, "mean_states_per_eV_per_atom_in_ranges_from_the_fermi_level": {"−1.5 to 0 eV": 1.19, "−0.3 to 0 eV": 0.79, "0 to 0.3 eV": 0.76, "0 to 1.5 eV": 0.73}, "shares_at_the_fermi_level_percent": {"Ta 5d": 42, "Nb 4d": 39, "Au 5d": 2, "the rest": 17}, "states_at_the_fermi_level_per_eV_per_atom_of_its_element": {"Ta 5d": 0.74, "Nb 4d": 0.67, "Au 5d": 0.13}}, "ground_state": {"method": "r²SCAN", "program": "our DFT code", "energy_above_hull_meV_per_atom": 3, "magnetic_order": "none"}, "notes_on_the_results": {"notes": ["Within 1.5 eV of the Fermi level the density of states, per eV and atom and averaged over about 0.1 eV, is highest (1.48) at −0.65 eV. It stays above half of that from −2.08 to +0.23 eV, which reaches beyond those 1.5 eV. Within 1.5 eV of the Fermi level it is lowest (0.64) at +1.00 eV."]}, "run_times": {"this_property": ["Our DFT code, r²SCAN single point with density of states (9 atoms, 11×11×11 k-mesh, 20×20×20 k-mesh for the density of states): 42 s on 16 vCPUs (AMD EPYC)."]}}